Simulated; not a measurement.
{"series": "Selective deposition: GaMe₃ [trimethylgallium] on a layer of each inhibitor on bare Mo(110)", "what_changes": "the inhibitor", "about": "These values are gathered from the members' own records, and the series may have further members that aren't given here. A pair of members is compared in the methods that have both. The methods disagree on it if two put it in opposite orders, each by more than any stated margin, and it's otherwise too close to tell if one is within that margin. Signs are counted likewise. A percentage is null where the mean size is within the margin. Agreement between methods doesn't show that they're right.", "quantities": [{"quantity": "the whole precursor's adsorption energy on the full layer, in eV", "methods_and_checks": ["Plane-wave PAW DFT on slabs in the DFT code. Learned potentials proposed the structures, r²SCAN+rVV10 converged them, and any other method is a single point on those. Energies have no zero-point terms. Each member has the fastest of its searched reactions, by transition-state theory at 250 °C and 10 Pa, so the sort can change along the series. A product can fall back until its by-product leaves, or until a further step uses it up, which is assumed to take a second. An H atom that splits off an arriving molecule on a metal is assumed not to return. The layer is one packing in a small periodic cell, on an ideal slab, and a missing molecule repeats in every cell. A real layer has a range of gaps, and boundaries and dirt, and can spread aside to make room. A co-reactant can also change it, as by hydrolysing a silane's remaining ligands. So these numbers don't say whether a real film grows. No barrier in a layer has been checked against a measurement. Forty cases on layers were searched again, from another seed and with twice the effort. In r²SCAN+rVV10, 76 bound states moved by 0.06 eV on average (5% of the binding), and three were lower by 0.2 to 0.9 eV. 126 reactions' tops moved by 0.15 eV (13% of their mean distance from the gas's level): 12 were lower by 0.2 to 1.3 eV, and 14 higher by 0.2 to 1.0. So the fastest rate at 250 °C moved over a hundredfold on 17 of 75 faces. Both searches share their potentials and their rules for sites, and can miss the same path. These are calculated steps on ideal slabs, and no forecast of whether or where a film grows, even where the methods agree. A rule that we built on such steps called 22 of 50 published cases of selective deposition rightly (44%), where always saying “no selectivity” gets 25."], "members": [{"member": "BuSH [butanethiol]", "r²SCAN+rVV10": -0.41, "rev-vdW-DF2": -0.35, "optB88-vdW": -0.51}, {"member": "SiMe₃(NMe₂) [(dimethylamino)trimethylsilane]", "note": "It binds more strongly beyond a barrier to its entry.", "r²SCAN+rVV10": -0.45, "rev-vdW-DF2": -0.35, "optB88-vdW": -0.52}, {"member": "aniline", "r²SCAN+rVV10": -0.71, "rev-vdW-DF2": -0.6, "optB88-vdW": -0.76}], "agreement": {"margin": 0.1, "all methods": {"on_each_member's_sign": {"agree": 3, "disagree": 0}, "on_each_pair's_order": {"agree": 2, "disagree": 0, "too_close_to_tell": 1}}, "rev-vdW-DF2 against r²SCAN+rVV10": {"on_each_member's_sign": {"agree": 3, "disagree": 0}, "on_each_pair's_order": {"agree": 2, "disagree": 0, "too_close_to_tell": 1}, "mean_difference": 0.09, "mean_absolute_difference_as_percent_of_the_mean_size": 17.2, "mean_absolute_difference_in_changes_between_members_as_percent_of_their_mean_size": 16.7}, "optB88-vdW against r²SCAN+rVV10": {"on_each_member's_sign": {"agree": 3, "disagree": 0}, "on_each_pair's_order": {"agree": 2, "disagree": 0, "too_close_to_tell": 1}, "mean_difference": -0.0733, "mean_absolute_difference_as_percent_of_the_mean_size": 14.0, "mean_absolute_difference_in_changes_between_members_as_percent_of_their_mean_size": 16.7}}}, {"quantity": "the energy of the fastest reaction's top on the full layer, from the reactants, in eV", "methods_and_checks": ["Plane-wave PAW DFT on slabs in the DFT code. Learned potentials proposed the structures, r²SCAN+rVV10 converged them, and any other method is a single point on those. Energies have no zero-point terms. Each member has the fastest of its searched reactions, by transition-state theory at 250 °C and 10 Pa, so the sort can change along the series. A product can fall back until its by-product leaves, or until a further step uses it up, which is assumed to take a second. An H atom that splits off an arriving molecule on a metal is assumed not to return. The layer is one packing in a small periodic cell, on an ideal slab, and a missing molecule repeats in every cell. A real layer has a range of gaps, and boundaries and dirt, and can spread aside to make room. A co-reactant can also change it, as by hydrolysing a silane's remaining ligands. So these numbers don't say whether a real film grows. No barrier in a layer has been checked against a measurement. Forty cases on layers were searched again, from another seed and with twice the effort. In r²SCAN+rVV10, 76 bound states moved by 0.06 eV on average (5% of the binding), and three were lower by 0.2 to 0.9 eV. 126 reactions' tops moved by 0.15 eV (13% of their mean distance from the gas's level): 12 were lower by 0.2 to 1.3 eV, and 14 higher by 0.2 to 1.0. So the fastest rate at 250 °C moved over a hundredfold on 17 of 75 faces. Both searches share their potentials and their rules for sites, and can miss the same path. These are calculated steps on ideal slabs, and no forecast of whether or where a film grows, even where the methods agree. A rule that we built on such steps called 22 of 50 published cases of selective deposition rightly (44%), where always saying “no selectivity” gets 25."], "members": [{"member": "BuSH [butanethiol]", "note": "GaMe₃ → C₃H₈Ga* + H*, by C–H scission.", "r²SCAN+rVV10": 1.94, "rev-vdW-DF2": 2.2, "optB88-vdW": 2.27}, {"member": "SiMe₃(NMe₂) [(dimethylamino)trimethylsilane]", "note": "GaMe₃ → GaMe₂* + Me*. Its top is a constrained structure, and no saddle. Somewhere on its path inhibitors have moved across the face, with no barrier calculated for that.", "r²SCAN+rVV10": -0.45, "rev-vdW-DF2": -0.22, "optB88-vdW": -0.43}, {"member": "aniline", "note": "[C₆H₅N]H* + GaMe₃ → [C₆H₅N]GaMe₂* + CH₄, where the inhibitor's group is in square brackets.", "r²SCAN+rVV10": 0.79, "rev-vdW-DF2": 0.94, "optB88-vdW": 0.84}], "agreement": {"margin": 0.1, "all methods": {"on_each_member's_sign": {"agree": 3, "disagree": 0}, "on_each_pair's_order": {"agree": 3, "disagree": 0}}, "rev-vdW-DF2 against r²SCAN+rVV10": {"on_each_member's_sign": {"agree": 3, "disagree": 0}, "on_each_pair's_order": {"agree": 3, "disagree": 0}, "mean_difference": 0.213, "mean_absolute_difference_as_percent_of_the_mean_size": 20.1, "mean_absolute_difference_in_changes_between_members_as_percent_of_their_mean_size": 4.6}, "optB88-vdW against r²SCAN+rVV10": {"on_each_member's_sign": {"agree": 3, "disagree": 0}, "on_each_pair's_order": {"agree": 3, "disagree": 0}, "mean_difference": 0.133, "mean_absolute_difference_as_percent_of_the_mean_size": 12.6, "mean_absolute_difference_in_changes_between_members_as_percent_of_their_mean_size": 13.0}}}, {"quantity": "the whole precursor's adsorption energy on the layer with one molecule missing, in eV", "methods_and_checks": ["Plane-wave PAW DFT on slabs in the DFT code. Learned potentials proposed the structures, r²SCAN+rVV10 converged them, and any other method is a single point on those. Energies have no zero-point terms. Each member has the fastest of its searched reactions, by transition-state theory at 250 °C and 10 Pa, so the sort can change along the series. A product can fall back until its by-product leaves, or until a further step uses it up, which is assumed to take a second. An H atom that splits off an arriving molecule on a metal is assumed not to return. The layer is one packing in a small periodic cell, on an ideal slab, and a missing molecule repeats in every cell. A real layer has a range of gaps, and boundaries and dirt, and can spread aside to make room. A co-reactant can also change it, as by hydrolysing a silane's remaining ligands. So these numbers don't say whether a real film grows. No barrier in a layer has been checked against a measurement. Forty cases on layers were searched again, from another seed and with twice the effort. In r²SCAN+rVV10, 76 bound states moved by 0.06 eV on average (5% of the binding), and three were lower by 0.2 to 0.9 eV. 126 reactions' tops moved by 0.15 eV (13% of their mean distance from the gas's level): 12 were lower by 0.2 to 1.3 eV, and 14 higher by 0.2 to 1.0. So the fastest rate at 250 °C moved over a hundredfold on 17 of 75 faces. Both searches share their potentials and their rules for sites, and can miss the same path. These are calculated steps on ideal slabs, and no forecast of whether or where a film grows, even where the methods agree. A rule that we built on such steps called 22 of 50 published cases of selective deposition rightly (44%), where always saying “no selectivity” gets 25."], "members": [{"member": "BuSH [butanethiol]", "r²SCAN+rVV10": -0.37, "rev-vdW-DF2": -0.36, "optB88-vdW": -0.55}, {"member": "SiMe₃(NMe₂) [(dimethylamino)trimethylsilane]", "r²SCAN+rVV10": -1.96, "rev-vdW-DF2": -1.66, "optB88-vdW": -1.68}, {"member": "aniline", "r²SCAN+rVV10": -1.98, "rev-vdW-DF2": -1.65, "optB88-vdW": -1.65}], "agreement": {"margin": 0.1, "all methods": {"on_each_member's_sign": {"agree": 3, "disagree": 0}, "on_each_pair's_order": {"agree": 2, "disagree": 0, "too_close_to_tell": 1}}, "rev-vdW-DF2 against r²SCAN+rVV10": {"on_each_member's_sign": {"agree": 3, "disagree": 0}, "on_each_pair's_order": {"agree": 2, "disagree": 0, "too_close_to_tell": 1}, "mean_difference": 0.213, "mean_absolute_difference_as_percent_of_the_mean_size": 14.8, "mean_absolute_difference_in_changes_between_members_as_percent_of_their_mean_size": 19.9}, "optB88-vdW against r²SCAN+rVV10": {"on_each_member's_sign": {"agree": 3, "disagree": 0}, "on_each_pair's_order": {"agree": 2, "disagree": 0, "too_close_to_tell": 1}, "mean_difference": 0.143, "mean_absolute_difference_as_percent_of_the_mean_size": 18.3, "mean_absolute_difference_in_changes_between_members_as_percent_of_their_mean_size": 31.7}}}]}